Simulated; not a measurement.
{"title": "Ordered monolayers of R–SH (R = 11-aminoundecyl) on bare W(110)", "method": "Plane-wave PAW DFT in VASP 6.6.1, at 0 K with no vibrations. rev-vdW-DF2 relaxed the structures, and r²SCAN+rVV10, optB88-vdW and BEEF-vdW are single points on those. The three vdW-DFs use VASP's recommended PAW datasets at 500 eV, and r²SCAN+rVV10 harder ones at 600 eV. The single points have real-space projectors, a dipole correction and on a metal a finer mesh of k-points than the relaxations. Smearing is Gaussian, of 0.15 eV on a metal and otherwise 0.03, and energies are extrapolated to none. At each density, rigid molecules with extended chains were packed from random starts, the learned potential PET-MAD-S with D3 relaxed and varied the best of those, and DFT relaxed the lowest few. The free molecule is the lowest of up to four conformers, with its chain extended.", "known_errors": "This kind of calculation missed our marks against measured monolayers, each of which was compared at its measured density, or else at the one with the lowest energy per molecule. For 33 layers the change of work function was off by 0.5 to 0.6 eV (69 to 87%, by the functional), mostly too negative, which is about as poor as guessing one value. Only 8 of those were measured from a clean face, and there rev-vdW-DF2 was off by 0.4 eV (56%). The tilts of 22 were off by 23° (109%), mostly too large. The thicknesses of 13 were off by 18%, and the densities of 18 by 19%, both mostly too small. The energies are unchecked. A second, harder search of 55 random layers found a packing over 0.1 eV lower for 3 of them, by up to 0.3 eV (16%). It moved their changes of work function, which depend strongly on the packing, by about 0.14 eV (12%) on average, and by up to 1.6 eV. Finer k-points moved 16 layers' energies by at most 0.02 eV (0.3% on average). The layer is a perfect crystal with at most three molecules in its cell, on a flat face. So small a cell can space the heads unevenly, which overstates a layer's crowding. A real layer has disordered chains, domains and pinholes, and may rebuild the face, as thiolates do on Cu, Ag and Au by binding adatoms. The search started from the stated form of the head, with acidic protons free to move, so another form may be lower. No barrier to forming the layer, or to its falling apart, was calculated. The energies leave out the entropy that a gas loses on binding, and any solvent, so they don't by themselves say which density forms. ", "face": {"name": "bare W(110)", "made": "The slab was cut from the bulk crystal, with 4 atomic layers. The lowest 2 are held at the bulk's places. It keeps the lattice constants of r²SCAN+rVV10, and was relaxed again in each layer's own cell."}, "molecule": {"formula": "C₁₁H₂₅NS", "smiles": "SCCCCCCCCCCCN", "R": "11-aminoundecyl"}, "equation": "R–SH → RS* + ½ H₂", "notation": "* marks what is on the face, and a negative energy is downhill from the clean face and the gas. A tilt is from the face's normal, and the thickness runs from the clean face's highest atom to each molecule's highest, both other than H, and is averaged over the cell's molecules. The change of work function is that of the vacuum level over the face, against that under the slab.", "layers": [{"molecules_per_nm²": 4.72, "area_per_molecule_Å²": 21.2, "molecules_in_the_cell": 1, "k_points": "9×10", "energy_of_the_equation_per_molecule_eV": {"rev-vdW-DF2": -3.31, "r²SCAN+rVV10": -3.49, "optB88-vdW": -3.61, "BEEF-vdW": -2.8}, "energy_per_area_in_rev-vdW-DF2_eV_per_nm²": -15.6, "change_of_work_function_eV": {"rev-vdW-DF2": -3.05, "r²SCAN+rVV10": -3.18, "optB88-vdW": -3.0, "BEEF-vdW": -2.9}, "work_function_of_the_clean_slab_eV": {"rev-vdW-DF2": 5.07, "r²SCAN+rVV10": 5.02, "optB88-vdW": 5.07, "BEEF-vdW": 5.07}, "tilt_of_each_tail_degrees": [36], "thickness_Å": 14.6, "gauche_bonds_within_the_cell's_tails": 0, "each_molecule's_bonds_to_the_face_Å": ["S–W 2.45, S–W 2.52, S–W 2.52"], "packings_relaxed_with_the_potential": 54, "DFT's_other_packings_above_it_eV_per_molecule": [0.01, 0.08]}, {"molecules_per_nm²": 4.04, "area_per_molecule_Å²": 24.7, "molecules_in_the_cell": 2, "k_points": "5×8", "energy_of_the_equation_per_molecule_eV": {"rev-vdW-DF2": -3.36, "r²SCAN+rVV10": -3.57, "optB88-vdW": -3.64, "BEEF-vdW": -2.79}, "energy_per_area_in_rev-vdW-DF2_eV_per_nm²": -13.6, "change_of_work_function_eV": {"rev-vdW-DF2": -2.53, "r²SCAN+rVV10": -2.67, "optB88-vdW": -2.49, "BEEF-vdW": -2.41}, "work_function_of_the_clean_slab_eV": {"rev-vdW-DF2": 5.07, "r²SCAN+rVV10": 5.02, "optB88-vdW": 5.07, "BEEF-vdW": 5.07}, "tilt_of_each_tail_degrees": [40, 49], "thickness_Å": 12.8, "gauche_bonds_within_the_cell's_tails": 0, "each_molecule's_bonds_to_the_face_Å": ["S–W 2.42, S–W 2.46, S–W 2.53, S–W 3.25", "S–W 2.48, S–W 2.49, S–W 2.61"], "packings_relaxed_with_the_potential": 78, "DFT's_other_packings_above_it_eV_per_molecule": [0.0, 0.1]}, {"molecules_per_nm²": 3.54, "area_per_molecule_Å²": 28.3, "molecules_in_the_cell": 1, "k_points": "7×9", "energy_of_the_equation_per_molecule_eV": {"rev-vdW-DF2": -3.39, "r²SCAN+rVV10": -3.55, "optB88-vdW": -3.67, "BEEF-vdW": -2.95}, "energy_per_area_in_rev-vdW-DF2_eV_per_nm²": -12.0, "change_of_work_function_eV": {"rev-vdW-DF2": -2.53, "r²SCAN+rVV10": -2.66, "optB88-vdW": -2.49, "BEEF-vdW": -2.42}, "work_function_of_the_clean_slab_eV": {"rev-vdW-DF2": 5.06, "r²SCAN+rVV10": 5.02, "optB88-vdW": 5.06, "BEEF-vdW": 5.05}, "tilt_of_each_tail_degrees": [50], "thickness_Å": 11.7, "gauche_bonds_within_the_cell's_tails": 0, "each_molecule's_bonds_to_the_face_Å": ["S–W 2.47, S–W 2.48, S–W 2.50"], "packings_relaxed_with_the_potential": 68, "DFT's_other_packings_above_it_eV_per_molecule": [0.06, 0.12]}], "between_the_densities": {"molecules_per_nm²_with_the_lowest_energy_per_molecule": {"rev-vdW-DF2": 3.54, "r²SCAN+rVV10": 4.04, "optB88-vdW": 3.54, "BEEF-vdW": 3.54}, "one_density_is_within_0.05_eV_of_the_lowest_in_every_method": true, "energy_of_each_added_molecule_eV": {"from 3.54 to 4.04 per nm²": {"rev-vdW-DF2": -3.2, "r²SCAN+rVV10": -3.7, "optB88-vdW": -3.4, "BEEF-vdW": -1.7}, "from 4.04 to 4.72 per nm²": {"rev-vdW-DF2": -2.9, "r²SCAN+rVV10": -3.0, "optB88-vdW": -3.4, "BEEF-vdW": -2.8}}, "note": "An added molecule's energy is a small difference between two layers, which magnifies their errors several times."}, "structure_of_one_layer": {"molecules_per_nm²": 4.72, "cell_Å": [[0.913, 5.162, 0.0], [-3.65, 2.581, 0.0], [0.0, 0.0, 42.0]], "atoms_Å": ["W -2.74 3.87 1.00 held", "W -1.83 5.16 3.24 held", "W -1.82 1.29 5.49", "W -0.89 2.59 7.69", "W 0.00 3.87 1.00 held", "W 0.00 0.00 3.24 held", "W -2.74 3.86 5.47", "W -1.81 5.15 7.69", "W -1.83 1.29 1.00 held", "W -0.91 2.58 3.24 held", "W 0.01 3.87 5.48", "W -3.63 2.59 7.68", "S -2.27 1.54 9.52", "C -3.37 1.84 11.03", "C -3.12 0.75 12.06", "C -4.22 0.68 13.12", "C -3.97 -0.41 14.16", "C -5.09 -0.53 15.20", "C -4.83 -1.61 16.24", "C -5.95 -1.74 17.28", "C -5.70 -2.84 18.32", "C -6.80 -2.95 19.37", "C -6.58 -4.10 20.35", "C -7.68 -4.21 21.39", "N -7.48 -5.39 22.25", "H -4.40 1.80 10.63", "H -3.15 2.86 11.40", "H -3.07 -0.22 11.53", "H -2.13 0.90 12.54", "H -4.32 1.66 13.62", "H -5.19 0.49 12.61", "H -3.84 -1.38 13.65", "H -3.01 -0.21 14.68", "H -5.22 0.45 15.71", "H -6.05 -0.73 14.69", "H -3.88 -1.41 16.76", "H -4.70 -2.59 15.73", "H -6.91 -1.94 16.77", "H -6.08 -0.77 17.80", "H -5.58 -3.81 17.80", "H -4.73 -2.65 18.82", "H -7.78 -3.09 18.86", "H -6.88 -2.00 19.93", "H -5.60 -3.96 20.86", "H -6.51 -5.06 19.81", "H -8.66 -4.32 20.90", "H -7.72 -3.25 21.96", "H -6.58 -5.32 22.73", "H -8.20 -5.44 22.97"]}, "run_times": ["rev-vdW-DF2 relaxation of a molecule in VASP, with the learned potential PET-MAD-S choosing the steps, 3 runs (38 atoms): 354 to 620 s each on 32 vCPUs (AMD EPYC, Intel Xeon).", "single points of a molecule in VASP, in rev-vdW-DF2, optB88-vdW, BEEF-vdW (38 atoms): 423 s on 32 vCPUs (AMD EPYC).", "single points of a molecule in VASP, in r²SCAN+rVV10 (38 atoms): 360 s on 32 vCPUs (AMD EPYC).", "rev-vdW-DF2 relaxation of a molecule in VASP, with the learned potential PET-MAD-S choosing the steps (2 atoms): 160 s on 8 vCPUs (AMD EPYC).", "single points of a molecule in VASP, in rev-vdW-DF2, optB88-vdW, BEEF-vdW (2 atoms): 206 s on 8 vCPUs (AMD EPYC).", "single points of a molecule in VASP, in r²SCAN+rVV10 (2 atoms): 183 s on 8 vCPUs (AMD EPYC).", "search over packings with the learned potential PET-MAD-S and D3, 2 runs (49 to 53 atoms): 172 to 219 s each on 16 vCPUs (Intel Xeon).", "rev-vdW-DF2 relaxation in VASP, with the learned potential PET-MAD-S choosing the steps, 12 runs (12 to 49 atoms): 554 to 3,917 s each on 16 vCPUs (AMD EPYC, Intel Xeon).", "single points in VASP, in rev-vdW-DF2, optB88-vdW, BEEF-vdW, 7 runs (12 to 49 atoms): 2,171 to 5,491 s each on 16 vCPUs (AMD EPYC).", "single points in VASP, in r²SCAN+rVV10, 6 runs (12 to 102 atoms): 2,532 to 6,728 s each on 32 vCPUs (AMD EPYC, Intel Xeon).", "single points in VASP, in rev-vdW-DF2, with spin (49 atoms): 963 s on 16 vCPUs (AMD EPYC).", "search over packings with the learned potential PET-MAD-S and D3 (102 atoms): 564 s on 32 vCPUs (AMD EPYC).", "rev-vdW-DF2 relaxation in VASP, with the learned potential PET-MAD-S choosing the steps, 6 runs (53 to 102 atoms): 716 to 5,169 s each on 32 vCPUs (AMD EPYC).", "single points in VASP, in rev-vdW-DF2, optB88-vdW, BEEF-vdW, 5 runs (53 to 102 atoms): 1,452 to 4,517 s each on 32 vCPUs (AMD EPYC).", "single points in VASP, in rev-vdW-DF2, with spin, 2 runs (53 to 102 atoms): 825 to 1,949 s each on 32 vCPUs (AMD EPYC, Intel Xeon)."]}